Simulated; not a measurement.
{"formula": "FrRb3At4", "space_group": "Cmmm", "property": "Bader charges", "method": {"name": "r²SCAN+rVV10, with Bader's analysis of the density", "program": "our DFT code", "known_error": "In our tests on over 100 crystals, our DFT code's and VASP's mean charges of an element differed by 0.01 e in the median, and by about 0.3 e at most, in perchlorates, where our DFT code's match a calculation with all the electrons."}, "notes": ["A Bader charge is not an oxidation state: in a salt it's usually smaller, and in an alloy it also counts how the atoms share the space.", "Our own script averages the atoms' charges, and gives any maximum of the density on a bond between two like atoms of a non-metal or metalloid to those atoms.", "The values leave out spin–orbit coupling.", "The remaining notes are on the crystal's structure and ground state.", "Nearly all the compounds of At and Fr from which the hull is built are copies of like elements' compounds, so a missing competing phase is likelier than usual.", "Spin–orbit coupling, left out unless a result names it, is strong in At. In our r²SCAN tests it raised four astatides' formation energies by 0.2 eV per At atom, lowered KAtF₄'s by as much, and narrowed the astatides' gaps by up to 0.9 eV.", "The gap in r²SCAN+rVV10 is typically 20 to 30% too narrow, by our tests.", "With spin–orbit coupling a gap in r²SCAN+rVV10 is usually too narrow, so it needn't be nearer the real one than the gap without."], "structure": {"cell": {"a": 10.786, "b": 15.213, "c": 5.363}, "sites": [["Fr", "2a", 0, 0, 0], ["Rb", "2b", 0.5, 0, 0], ["Rb", "4f", 0.25, 0.25, 0.5], ["At", "4h", 0.2639, 0, 0.5], ["At", "4i", 0, 0.2567, 0]], "relaxed_in": "r²SCAN+rVV10", "starting_structure": "a guess, made by putting other elements into another crystal's structure, with its cell estimated from like compounds, by learned potentials and a fit to DFT's volumes"}, "values": {"mean_charges_e": {"Fr": 0.78, "Rb": 0.81, "At": -0.81}, "mean_basin_volumes_Å3": {"Fr": 47.1, "Rb": 32.0, "At": 71.2}}, "ground_state": {"method": "r²SCAN+rVV10", "program": "our DFT code", "energy_above_hull_meV_per_atom": 22, "magnetic_order": "none"}, "notes_on_the_results": {"notes": ["The basins leave out 3% of the cell, where the density is under 0.001 electrons per bohr³."]}, "run_times": {"this_property": ["Our DFT code, r²SCAN+rVV10 single point with Bader charges (8 atoms, 96 k-points): 74 s on 4 vCPUs (Intel Xeon)."]}}